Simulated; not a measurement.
{"property": "binding of a point defect to a dislocation", "host": "Ta", "host_structure": "bcc", "dislocation": "1/2⟨111⟩ edge dislocation", "burgers_vector": "1/2⟨111⟩, 2.84 Å long", "line": "⟨112⟩", "glide_plane": "{110}", "defect": "Ga in place of Ta", "series": ["Substitutes for Ta, and its vacancy, at the 1/2⟨111⟩ edge dislocation in Ta, by defect", "Ga in place of Ta at the dislocations of Ta, by dislocation", "Substitutional Ga at the 1/2⟨111⟩ edge dislocation in bcc elements, by host"], "definition": "The defect's energy in the perfect crystal less that at its best place found at the core, each over the same cell without it, so that a positive value means attraction. The defect is defined by the atoms added and removed, and may take any shape.", "cell": "A periodic cell of 414 atoms, 8.0 Å long along the line, has two straight dislocations of opposite sign. Each lies 20 Å from the nearest other, and the cell was strained to cancel its mean normal stresses across the line, which leaves shear stresses of up to 0.3 GPa. One dislocation takes the defect.", "method": "Plane-wave PAW DFT in our DFT code, at 0 K, with no vibrations or spin–orbit coupling. Every run has a cutoff of 330 eV (the middle of its fade, and below the program's default for many elements), with our DFT code's larger frozen core for Ta, and Gaussian smearing of 0.25 eV. PBEsol relaxed the structures, at its own lattice. The values in r²SCAN and RPBE are single points on those, scaled to each one's own volume. Each supercell's energy follows our DFT code's search for lower electronic states, magnetic ones included. The reference is a perfect supercell of 216 atoms with the same length along the line. Forces are under 0.02 eV/Å, with the atoms over 11 Å across the line from the defect held, on a 1×1×2 k-mesh that is shifted by a quarter step. Half-shifted meshes of 2×2×8 and 3×3×8 in the two cells, run from the same moments with no new search, change PBEsol's binding by -0.05 eV, which is added to each method's value. They also decide between places within 0.08 eV.", "search": "At the core the learned potential PET-MAD made 47 relaxations, from unlike sites and from random leaps. DFT relaxed 6 structures: the lowest of those and some sites picked for their strain or bonding. The perfect crystal was searched likewise, with 1 in DFT.", "known_errors": "This kind of calculation narrowly missed its check against measurements. r²SCAN gave 9 of 13 bindings within a factor of 1.5 (median error 18%), while H in Al, N in Fe, O in Ta and Ag in Al were 36 to 70% too weak. Differences between like cases had 13 of 16 signs right, but a median error of 53%, where 50% was allowed. That covers only the hosts Al, Fe, Ni, Cu, Ag, Ta and W. In a test with embedded-atom potentials, this cell bound a vacancy 8% more strongly in W and 2% more strongly in Fe than a cell over twice as wide. In 5 DFT repeats, a line at least half as long again changed the binding by 0.015 eV (3%) on average. In 11 random cases, a search twice as wide and from another seed changed none by over 0.03 eV (3%). On nine bindings in Al, Cu, Mo and W, eight of them in smaller cells, r²SCAN in VASP differed by 0.012 eV (2%) on average, and by at most 0.035 eV (9%). On 27 in Al, Nb and Ta it differed by 0.029 eV (4%) on average, and most for Fe, whose moments differed too: by 0.12 eV (14%) in Ta, and by 0.23 eV in Nb, where our DFT code found no binding. In 58 tests of r²SCAN, PBEsol and RPBE on small cells, these settings gave forces within 0.5% of those at 600 eV with the default cores.", "binding_energy_eV": {"PBEsol": 0.63, "r²SCAN": 0.63, "RPBE": 0.58}, "agreement": "All find attraction. They span 0.05 eV, or 8% of their mean size.", "by_place": {"about": "PBEsol's binding at each unlike place that it relaxed, on the relaxations' mesh, plus the finer meshes' change of the best place's binding. So the other rows can be 0.1 eV off.", "columns": ["x from the core's middle (Å)", "y", "the clean site's volume (% over the crystal's)", "nearest atoms", "binding (eV)"], "rows": [[0.0, -0.8, -2.7, "12 Ta at 2.58–3.15 Å", 0.63], [-0.9, -0.8, -3.2, "12 Ta at 2.58–3.21 Å", 0.62], [-1.8, -0.7, -3.3, "11 Ta at 2.58–3.12 Å", 0.58], [0.0, -3.2, -3.8, "12 Ta at 2.71–3.15 Å", 0.09], [-14.5, 0.0, -0.3, "14 Ta at 2.84–3.29 Å", -0.02, "between the dislocations"], [0.5, 1.8, 11.5, "12 Ta at 2.76–3.40 Å", -0.04]]}, "structures_in_PBEsol": {"about": "Of the main states. Atoms are given in Å from the guest, with z along the line, and at the core y normal to {110}. The crystal's nearest neighbours are 2.84 Å apart. A Löwdin charge depends on its basis, and suits only a comparison of the two places.", "clean_core": {"atoms_unlike_the_crystal's_by_common_neighbour_analysis_in_8.04_ang_of_line": {"other": 13}}, "at_the_core": {"ang_from_the_core's_middle": 0.8, "side": "the extra half-plane's (compressed)", "clean_site's_Voronoi_volume_percent_over_the_crystal's": -2.7, "nearest_atoms": "12 Ta at 2.58–3.15 Å", "ang_off_its_site": 0.16, "host_atoms_that_moved_over_0.3_bonds": 0, "Lowdin_charge_e": -0.76, "moment_added_to_the_cell_muB": 0.0, "atoms": ["Ga 0.00 0.00 0.00", "Ta -2.56 0.27 -0.15", "Ta 2.56 0.27 0.16", "Ta 0.90 -2.26 -1.33", "Ta -0.91 -2.26 1.33", "Ta 0.50 2.52 1.35", "Ta -0.52 2.52 -1.34", "Ta 0.87 0.13 2.78", "Ta -0.86 0.13 -2.78", "Ta 1.69 0.19 -2.48", "Ta -1.68 0.20 2.48", "Ta 1.80 -2.20 1.36", "Ta -1.81 -2.20 -1.35", "Ta 2.75 2.66 -1.31", "Ta -2.75 2.67 1.32"]}, "in_the_perfect_crystal": {"nearest_atoms": "14 Ta at 2.85–3.28 Å", "ang_off_its_site": 0.0, "host_atoms_that_moved_over_0.3_bonds": 0, "Lowdin_charge_e": -0.78, "moment_added_to_the_cell_muB": 0.0, "atoms": ["Ga 0.00 0.00 0.00", "Ta -2.85 0.01 0.00", "Ta 2.85 0.00 0.00", "Ta 0.95 -2.33 -1.34", "Ta -0.95 2.33 1.34", "Ta -0.95 -2.34 1.35", "Ta 0.94 2.34 -1.35", "Ta -0.95 0.00 -2.70", "Ta 0.95 0.00 2.70", "Ta -1.89 0.00 2.67", "Ta 1.89 0.00 -2.67", "Ta -1.89 -2.31 -1.34", "Ta 1.89 2.31 1.34", "Ta 1.89 -2.32 1.34", "Ta -1.89 2.32 -1.34"]}}, "run_times": ["PBEsol relaxation of the host alone in the dipole's cell, with a search for lower electronic states, in our DFT code (414 atoms): 88 s on one H200.", "a search of a defect's sites and shapes, with the learned potential PET-MAD, 2 runs (216 to 414 atoms): 76 to 194 s each on 16 vCPUs (AMD EPYC).", "PBEsol relaxation of the defect in the dipole's cell, with a search for lower electronic states, in our DFT code, 6 runs (414 atoms): 83 to 89 s each on one H100.", "PBEsol single point of the host alone in the dipole's cell, on a finer mesh, in our DFT code (414 atoms): 34 s on one H100.", "PBEsol single point of the defect in the dipole's cell, on a finer mesh, in our DFT code, 3 runs (414 atoms): 33 to 34 s each on one H100.", "r²SCAN single point of the defect in the dipole's cell, with a search for lower electronic states, in our DFT code (414 atoms): 123 s on one H100.", "r²SCAN single point of the host alone in the dipole's cell, with a search for lower electronic states, in our DFT code (414 atoms): 118 s on one H100.", "RPBE single point of the defect in the dipole's cell, with a search for lower electronic states, in our DFT code (414 atoms): 69 s on one H100.", "RPBE single point of the host alone in the dipole's cell, with a search for lower electronic states, in our DFT code (414 atoms): 64 s on one H200.", "PBEsol relaxation of the host alone in the perfect supercell, with a search for lower electronic states, in our DFT code (216 atoms): 687 s on 16 vCPUs (AMD EPYC).", "PBEsol relaxation of the defect in the perfect supercell, with a search for lower electronic states, in our DFT code (216 atoms): 29 s on one H100.", "PBEsol single point of the host alone in the perfect supercell, on a finer mesh, in our DFT code (216 atoms): 20 s on one H200.", "PBEsol single point of the defect in the perfect supercell, on a finer mesh, in our DFT code (216 atoms): 21 s on one H100.", "r²SCAN single point of the defect in the perfect supercell, with a search for lower electronic states, in our DFT code (216 atoms): 41 s on one H100.", "r²SCAN single point of the host alone in the perfect supercell, with a search for lower electronic states, in our DFT code (216 atoms): 1,145 s on 16 vCPUs (AMD EPYC).", "RPBE single point of the defect in the perfect supercell, with a search for lower electronic states, in our DFT code (216 atoms): 26 s on one H100.", "RPBE single point of the host alone in the perfect supercell, with a search for lower electronic states, in our DFT code (216 atoms): 814 s on 16 vCPUs (AMD EPYC)."]}